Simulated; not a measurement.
{"material": "Cmc2₁ Ca₃Ti₂O₇(100) on P4/nmm TmOI(001)", "family": "junctions of semiconductors and insulators", "design": {"substrate": "TmOI", "film": "Ca3Ti2O7", "fit": 1}, "method": "One abrupt interface between two stoichiometric slabs in vacuum, at 0 K, with the film strained to the substrate. Indices are on the axes of each space group's standard setting. Each crystal was relaxed beforehand in r²SCAN+rVV10 in VASP. The learned potential PET-MAD ranked its faces and endings, and with D3 chose the arrangement, and but for magnetic metals and some other magnets set the film's thinning and inner displacements and each slab's far face, which DFT holds as they are. r²SCAN+rVV10 in our DFT code (PAW, 480 eV, dipole correction) relaxed up to 6 Å on each side of the interface, and the same atoms of each slab alone, for up to three pairs of endings. The values are those of the pair with the highest work of separation less the cost of its two cuts, which is the potential's less what the bare slabs gain in DFT. Band edges are those of the unstrained bulk crystals in HSE06, plus any spin–orbit shift from r²SCAN in VASP, lined up by the atoms' potentials in each slab's middle, and followed to the interface along any field there.", "check_against_measurements": {"summary": "The valence offsets were compared with published measurements on 103 pairs, whatever face was measured, and the conduction offsets on 40, many of them derived from measured gaps. They were 0.91 and 0.93 eV off (root mean square). Half of the valence offsets were within 0.38 eV, but 19 missed by over 1 eV, and the worst by 3.9 eV. Sorted afterwards, those with a face that is said to be made neutral by a partly filled plane, or with a warning of a field, did no better than predicting no change, and those with a gap of over 6 eV were about 1.2 eV off. The work and the dipole are unchecked. About a fifth of the library was added after this comparison: most of its magnets, ordered alloys and semimetals, every crystal of over 24 atoms, and those with Pr, Nd or a noble gas.", "properties": {"valence offset": {"bar": "missed, with a mean error in a change of 0.92 eV, against a bar of 0.35 and 1.76 for predicting no change", "least_change_taken_as_resolved": "0.95 eV"}, "conduction offset": {"bar": "missed, with a mean error in a change of 0.70 eV, against a bar of 0.35 and 1.42 for predicting no change", "least_change_taken_as_resolved": "0.95 eV"}}}, "known_limit": "Where our DFT code holds a lanthanide's 4f shell in the core, it uses pslibrary's PAW files with an added f projector. That projector was set by agreement with VASP, so a repeat in VASP isn't wholly independent. Our DFT code often warns that a k-mesh, which is shifted off Γ, lacks the crystal's symmetry. For 107 bulk crystals with that warning, the HSE06 gaps were within 0.1 eV of VASP's. Its effect on the slabs is untested.", "warnings": ["The 4f electrons of Tm are held in the core, as for a trivalent atom, by pslibrary's PAW files with an added f projector that was set by agreement with VASP.", "Nothing tests how far the two crystals would react in time, or whether this interface could be grown. Other faces, endings or oxygen contents can give very different values."], "substrate": {"formula": "TmOI", "space_group": "P4/nmm", "lattice_lengths_A": [3.853, 3.853, 9.14], "face": "(001)", "cells_in_the_ending": 1, "outer_planes_before_relaxing": "I, Tm at 1.9 Å, O₂ at 3.0 Å", "on_the_relaxed_bare_face": "each element's outermost atom lies at a depth of 0.0 Å for I, 1.9 Å for Tm and 2.9 Å for O", "hse06_gap_eV": 4.01, "r2scan_rvv10_gap_without_spin_orbit_coupling_eV": 3.72, "spin_orbit_coupling_included": true, "bare_ionisation_energy_eV": 6.48, "bare_electron_affinity_eV": 2.47}, "film": {"formula": "Ca3Ti2O7", "space_group": "Cmc2_1", "lattice_lengths_A": [19.41, 5.4, 5.436], "face": "(100)", "cells_in_the_ending": 1, "outer_planes_before_relaxing": "Ca₂O₂, Ti₂O₂ at 1.8 Å, O₂ at 2.2 Å", "on_the_relaxed_bare_face": "each element's outermost atom lies at a depth of 0.0 Å for O, 0.2 Å for Ca and 1.8 Å for Ti", "note": "The lattice lengths are the unstrained crystal's, and the bare levels the strained film's.", "hse06_gap_eV": 4.03, "r2scan_rvv10_gap_without_spin_orbit_coupling_eV": 2.87, "spin_orbit_coupling_included": false, "bare_ionisation_energy_eV": 5.42, "bare_electron_affinity_eV": 1.39}, "fit": "1 cell of Ca₃Ti₂O₇(100) on 2 of TmOI(001), with [001] along [110], in 29.7 Å² and 72 atoms; the film is strained by +0.9% and +0.2% in the plane and −0.4% along its normal", "values": {"valence_offset_eV": 1.25, "conduction_offset_eV": 1.27, "work_of_separation_J_per_m2": 0.33, "shortest_distance_across_A": 3.44, "interface_dipole_eV": 0.19, "alignment": "staggered (type II), with the lower conduction edge in TmOI and the higher valence edge in Ca₃Ti₂O₇"}, "standard_errors": {}, "definitions": {"valence_offset_eV": "The film's valence edge less the substrate's.", "conduction_offset_eV": "The film's conduction edge less the substrate's.", "work_of_separation_J_per_m2": "The energy to part the interface into two relaxed slabs, with the film still strained.", "shortest_distance_across_A": "The shortest distance between an atom of the substrate and one of the film.", "interface_dipole_eV": "How far joining raises the film's levels against the substrate's, from where a common vacuum level puts them."}, "search": ["the learned potential PET-MAD, with D3's dispersion, relaxed 32 placings, and has a work of separation of 0.52 J/m² for this one", "TmOI ends, before relaxing and in one cell of its face, in I, Tm at 1.9 Å, O₂ at 3.0 Å", "Ca₃Ti₂O₇ ends, before relaxing and in one cell of its face, in Ca₂O₂, Ti₂O₂ at 1.8 Å, O₂ at 2.2 Å", "the potential has no spin, and was given Y in place of Tm"], "other_endings": [], "bonding": "shortest distance across 3.44 Å (Ca–I, the film's atom first); contacts within 1.17 times their covalent radii and 0.7 Å of both atoms' shortest: Ca–I 6.7 per nm² at 3.44 Å", "structure": {"cell_A": [[3.853, 3.853, 0.0], [-3.853, 3.853, 0.0], [0.0, 0.0, 50.4]], "symbols": "I Tm O O Tm I I Tm O O Tm I I Tm O O Tm I I Tm O O Tm I O O Ca Ca O O Ti Ti O O Ca Ca O O O O Ti Ti O O Ca Ca O O O O Ca Ca O O Ti Ti O O Ca Ca O O O O Ti Ti O O Ca Ca O O", "substrate_atoms": 24, "positions_from_the_learned_potential_A": [[-1.93, 3.85, 7.37], [0.0, 1.92, 9.29], [0.0, 7.7, 10.41], [-1.93, 5.78, 10.41], [-1.93, 3.85, 11.52], [0.0, 1.93, 13.41], [-1.93, 3.85, 16.65], [-0.0, 1.93, 18.54], [0.0, 0.0, 19.67], [-1.92, 5.78, 19.67], [-1.93, 3.85, 20.76], [0.01, 1.92, 22.7], [1.93, 3.85, 7.37], [0.0, 5.78, 9.29], [0.0, 3.85, 10.41], [1.93, 5.78, 10.41], [1.93, 3.85, 11.52], [0.0, 5.78, 13.41], [1.93, 3.85, 16.65], [-0.0, 5.78, 18.54], [0.0, 3.85, 19.68], [-1.93, 1.93, 19.67], [1.93, 3.85, 20.76], [0.0, 5.78, 22.69], [0.3, 1.71, 43.03], [-0.21, 6.07, 43.03], [2.34, 4.09, 42.8], [-1.67, 4.26, 42.81], [0.48, 3.99, 41.42], [-1.79, 2.41, 41.42], [0.2, 2.11, 41.18], [0.2, 5.97, 41.18], [3.65, 3.98, 40.87], [-1.8, 5.57, 40.87], [-1.9, 3.87, 39.22], [1.95, 3.85, 39.22], [0.48, 5.7, 39.24], [-0.08, 2.4, 39.24], [-1.79, 5.64, 37.62], [3.7, 3.99, 37.62], [0.18, 5.94, 37.32], [0.18, 2.08, 37.33], [-1.79, 2.36, 37.08], [0.42, 3.99, 37.08], [-1.66, 4.18, 35.63], [2.25, 4.09, 35.63], [-0.18, 6.1, 35.43], [0.31, 1.74, 35.43], [-1.61, 3.67, 33.4], [1.75, 4.17, 33.41], [0.33, 6.02, 33.2], [0.26, 2.25, 33.21], [-1.51, 5.92, 31.75], [0.14, 0.43, 31.75], [-1.75, 4.01, 31.5], [2.11, 4.01, 31.51], [1.78, 5.91, 31.21], [0.13, 3.71, 31.21], [0.02, 1.95, 29.6], [0.03, 5.78, 29.59], [2.41, 3.78, 29.61], [-2.0, 4.33, 29.61], [0.13, 3.65, 27.97], [1.72, 5.91, 27.97], [2.13, 4.05, 27.64], [-1.72, 4.04, 27.64], [0.14, 0.49, 27.42], [-1.44, 5.92, 27.42], [0.27, 2.33, 26.0], [0.41, 6.03, 26.0], [1.71, 4.15, 25.82], [-1.62, 3.64, 25.82]], "relaxed_positions_A": [[-1.93, 3.85, 7.37], [0.0, 1.92, 9.29], [0.0, 7.7, 10.41], [-1.93, 5.78, 10.41], [-1.93, 3.85, 11.52], [0.0, 1.93, 13.41], [-1.93, 3.85, 16.65], [-0.0, 1.92, 18.55], [-0.0, -0.0, 19.61], [-1.93, 5.78, 19.61], [-1.93, 3.85, 20.67], [-0.0, 1.92, 22.55], [1.93, 3.85, 7.37], [0.0, 5.78, 9.29], [0.0, 3.85, 10.41], [1.93, 5.78, 10.41], [1.93, 3.85, 11.52], [0.0, 5.78, 13.41], [1.93, 3.85, 16.65], [-0.0, 5.78, 18.55], [-0.0, 3.85, 19.61], [-1.93, 1.92, 19.61], [1.92, 3.85, 20.67], [-0.01, 5.78, 22.55], [0.31, 1.72, 42.94], [-0.21, 6.08, 42.94], [2.34, 4.1, 42.72], [-1.66, 4.27, 42.72], [0.49, 3.99, 41.34], [-1.78, 2.41, 41.34], [0.2, 2.12, 41.1], [0.21, 5.97, 41.1], [3.66, 3.98, 40.79], [-1.79, 5.58, 40.79], [-1.9, 3.88, 39.14], [1.96, 3.86, 39.14], [0.49, 5.71, 39.16], [-0.07, 2.41, 39.16], [-1.79, 5.64, 37.54], [3.71, 3.99, 37.54], [0.19, 5.94, 37.24], [0.18, 2.09, 37.25], [-1.78, 2.36, 37.0], [0.43, 4.0, 37.0], [-1.66, 4.18, 35.54], [2.26, 4.1, 35.55], [-0.17, 6.1, 35.34], [0.32, 1.75, 35.35], [-1.61, 3.68, 33.32], [1.75, 4.18, 33.32], [0.33, 6.02, 33.12], [0.27, 2.26, 33.12], [-1.5, 5.92, 31.67], [0.14, 0.44, 31.67], [-1.74, 4.01, 31.42], [2.12, 4.02, 31.43], [1.78, 5.92, 31.13], [0.14, 3.72, 31.13], [0.02, 1.95, 29.53], [0.03, 5.78, 29.53], [2.42, 3.78, 29.51], [-2.0, 4.34, 29.51], [0.13, 3.66, 27.88], [1.74, 5.91, 27.88], [2.13, 4.05, 27.57], [-1.73, 4.05, 27.57], [0.15, 0.49, 27.33], [-1.43, 5.92, 27.33], [0.26, 2.34, 25.95], [0.42, 6.04, 25.95], [1.72, 4.16, 25.72], [-1.62, 3.65, 25.71]], "largest_force_eV_per_A": 0.051}, "notes_on_the_results": {"warnings": ["In the slab of TmOI, the elements' potentials have shifted from the bulk's by amounts that differ by 0.31 eV, and their mean places its edges."]}, "run_times": ["structure search with the learned potential PET-MAD and D3 (72 atoms): 111 s on 16 vCPUs (AMD EPYC).", "r²SCAN+rVV10 potentials and edges of a bulk crystal in our DFT code, 2 runs (6 to 24 atoms): 6 to 9 s each on 16 vCPUs (AMD EPYC).", "HSE06 band edges of a bulk crystal in our DFT code (6 atoms): 29 s on 16 vCPUs (AMD EPYC).", "HSE06 band edges of a bulk crystal in our DFT code (24 atoms): 19 s on 60 vCPUs (AMD EPYC).", "r²SCAN+rVV10 relaxation of a slab in our DFT code, 3 runs (24 to 72 atoms): 30 to 456 s each on 16 vCPUs (AMD EPYC, Intel Xeon).", "r²SCAN+rVV10 single point of a slab in our DFT code, 3 runs (24 to 72 atoms): 11 to 154 s each on 16 vCPUs (AMD EPYC, Intel Xeon)."]}